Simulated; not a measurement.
{"property": "structure and energy of a dislocation's core", "host": "BAs", "host_structure": "zinc-blende", "dislocation": "Frank partial of interstitial type", "burgers_vector": "1/3⟨111⟩, 2.76 Å long", "line": "⟨110⟩", "fault_plane": "{111}", "form": "5/7 ring, with every atom fourfold (rings as seen along the line)", "series": "The Frank partial of interstitial type by host and by form, and the dislocations of BAs.", "cell": "A periodic cell of 312 atoms, 6.8 Å long along the line, has two straight dislocations of opposite sign, joined by a ribbon of extrinsic stacking fault. Each lies 17 Å from the nearest other, and the cell was strained to cancel its mean stress, except along the line. The two cores are chemically unlike, and can carry opposite charges, which shifts each one's electrostatic potential.", "method": "Plane-wave PAW DFT, at 0 K, with no vibrations or spin–orbit coupling. Every run has a cutoff of 330 eV (the middle of its fade, and below the program's default for many elements), with the DFT code's larger frozen core for As, and Gaussian smearing of 0.01 eV. r²SCAN relaxed the structures, at its own lattice. The values in HSE06 and a dielectric-dependent r²SCAN hybrid (10.7% exact exchange, which is 1/ε∞ in r²SCAN) are single points on those. Each supercell's energy follows the DFT code's search for lower electronic states, magnetic ones included. Forces are under 0.005 eV/Å on a 1×1×2 k-mesh that is shifted by a quarter step. The final energies and bands are on Γ-centred meshes, of 1×1×6 in r²SCAN, and 1×1×4 in HSE06 and the dielectric-dependent r²SCAN hybrid.", "search": "Classical potentials, fitted to other crystals of this sort or to this one, relaxed 7854 starts from elasticity, some after heating. DFT relaxed 3 of their low or well-known forms. The learned potential PET-MAD then relaxed 480 random leaps from the lowest, and DFT relaxed 5 of its other forms. Only neutral, stoichiometric cells of this period were tried.", "definition": "Energies are for each Å of one dislocation, as the mean of the two. The excess is over the same atoms in the perfect crystal, and depends on this cell. The core's energy is that less the array's anisotropic elastic energy and the fault's, such that a lone dipole of width d along x has 2 E_core + 2 K ln(d/b) + γd. So it depends on the choice of b as the core's radius. The excess volume is the cell's over the crystal's for the same atoms, at the crystal's length along the line. Forms are compared by the core's energy, with r²SCAN's elastic and fault energies in every method.", "known_errors": "This kind of calculation missed its check against measurements. Only 4 of 11 HSE06 level depths were within a factor of 1.5 (median error 61%), and those of partials in CdTe, ZnSe and GaN, which charge each other in these cells, were 680–850% too deep. r²SCAN matched 9 of 11 imaged forms, no better than guessing, missing AlN's edge and GaN's mixed core. Two spacings in CdTe were 1% and 11% too wide. Energies and bond lengths are unchecked. For the lowest forms of 12 partials and Lomer dislocations, a cell with 1.8 times the atoms changed the core's energy by 0.005 eV/Å (2%) on average, and the array's HSE06 gap by 0.05 eV (5%). Split and metallic cores can change several times as much. In 19 random cases, twice as many leaps from another seed found a lower form twice, by up to 0.015 eV/Å (4%), and once missed the first search's, by 0.07 eV/Å (12%). In 58 tests of r²SCAN, PBEsol and RPBE on small cells, these settings gave forces within 0.5% of those at 600 eV with the default cores.", "doubts": ["Some of these results are doubtful; see the notes after them."], "excess_energy_eV_per_ang": {"r²SCAN": 1.951, "HSE06": 2.006, "dielectric-dependent r²SCAN hybrid": 2.026}, "agreement": "They span 0.075 eV/Å, or 4% of their mean size.", "in_r²SCAN": {"core_energy_eV_per_ang": 1.524, "elastic_energy_eV_per_ang": 0.408, "prefactor_K_eV_per_ang": 0.612, "fault_energy_mJ_per_m2": 37, "excess_volume_ang3_per_ang": 2.5, "crystal": {"lattice_ang": {"a": 4.785}, "stiffness_GPa": {"C11": 289, "C12": 66, "C44": 157}}}, "forms": {"energy_over_r²SCAN's_lowest_form_eV_per_ang": {"B core: a bonding that the learned potential proposed; As core: 5/7 ring, with every atom fourfold (rings as seen along the line)": {"r²SCAN": 0.0, "HSE06": 0.0, "dielectric-dependent r²SCAN hybrid": 0.0}, "B core: a bonding that a classical potential proposed; As core: 5/7 ring, with every atom fourfold (rings as seen along the line)": {"r²SCAN": 0.004, "HSE06": 0.003, "dielectric-dependent r²SCAN hybrid": 0.001}, "5/7 ring, with every atom fourfold (rings as seen along the line)": {"r²SCAN": 0.04, "HSE06": 0.046, "dielectric-dependent r²SCAN hybrid": 0.043}}, "agreement": "No method puts another form more than 0.005 eV/Å below r²SCAN's lowest."}, "Kohn_Sham_levels": {"about": "In eV above the perfect crystal's valence edge, as the potential at the atoms farthest from the cores places it, and at the mesh's k-points. Each lowest_empty_level includes any fall that r²SCAN finds on a mesh with 3×3 points across the line, which catches valleys away from Γ. They include the shifts from the array's strain and its fault. Where has_gap is false, bands overlap or are partly filled. bands has up to four filled and four empty ones that reach into the gap (in a magnetic cell each is one spin's), each as its lowest and highest level, its filling, and at its end nearest mid-gap its shares within 2.3 bonds of the B core and the As core (where an even spread gives 0.11).", "r²SCAN": {"crystal's_gap": 1.4, "highest_filled_level": 0.25, "lowest_empty_level": 0.24, "has_gap": false}, "HSE06": {"crystal's_gap": 1.84, "highest_filled_level": 0.24, "lowest_empty_level": 0.48, "has_gap": true, "bands": [[-0.04, 0.17, 1.0, 0.8, 0.0], [0.16, 0.24, 1.0, 0.0, 0.85], [0.62, 0.91, 0.0, 0.78, 0.0], [0.91, 1.55, 0.0, 0.0, 0.86], [1.54, 2.05, 0.0, 0.01, 0.71], [1.69, 2.05, 0.0, 0.01, 0.65]]}, "dielectric-dependent r²SCAN hybrid": {"crystal's_gap": 1.9, "highest_filled_level": 0.16, "lowest_empty_level": 0.56, "has_gap": true}}, "structure_in_r²SCAN": {"about": "z is along the line, and y normal to {111}. The atoms nearest to a core are given as element, x, y and z in Å from its middle, and Löwdin charge in e (less the cell's mean). Atoms count as bonded within 1.2 times the crystal's bond, and like ones that share no unlike neighbour within 1.22 times their covalent radii's sum and 1.4 bonds (1.5 if both lack a neighbour). A core is named after the element of most of its oddly bonded atoms.", "cell_ang": [[17.66, -17.93, 0.03], [17.83, 17.93, -0.07], [0.0, 0.0, 6.77]], "B core": {"period_ang": 3.38, "in_6.77_ang_of_line": {"rings_of_3_4_5_or_7_atoms": {"5": 4, "7": 6}, "atoms_without_their_four_usual_neighbours": {"B bonded to 2 As and 2 B": 4}}, "shortest_and_longest_bonds_ang": {"B–As": [1.96, 2.3], "B–B": [1.88, 1.89]}, "least_and_greatest_bond_angle_deg": [86, 137], "least_and_greatest_Voronoi_volume_percent_over_the_crystal's": [-14.4, 12.3], "electron's_potential_energy_around_it_over_the_far_atoms'_eV": 0.16, "atoms": ["B 0.05 0.07 6.33 -0.33", "B 0.05 0.07 2.95 -0.33", "B 0.35 0.84 1.27 -0.42", "B 0.35 0.84 4.65 -0.42", "As -1.76 -0.82 2.11 0.55", "As -1.76 -0.82 5.50 0.55", "As 1.37 -1.65 6.62 0.54", "As 1.37 -1.65 3.24 0.54", "As 2.37 0.71 1.52 0.70", "As 2.37 0.71 4.90 0.70", "B 2.42 -1.25 1.54 -0.64", "B 2.42 -1.25 4.93 -0.64", "B -2.73 0.00 3.74 -0.48", "B -2.73 0.00 0.35 -0.48", "As 0.22 2.90 1.58 0.58", "As 0.22 2.90 4.96 0.58", "As -2.68 2.28 3.47 0.50", "As -2.68 2.28 0.09 0.50", "B -0.81 3.43 3.31 -0.55", "B -0.81 3.43 6.69 -0.55", "B -1.77 -3.05 1.88 -0.53", "B -1.77 -3.05 5.27 -0.53", "B 3.23 1.42 6.60 -0.66", "B 3.23 1.42 3.22 -0.66", "B 1.16 -3.67 6.76 -0.59", "B 1.16 -3.67 3.37 -0.59"]}, "As core": {"period_ang": 3.38, "in_6.77_ang_of_line": {"rings_of_3_4_5_or_7_atoms": {"5": 4, "7": 6}, "atoms_without_their_four_usual_neighbours": {"As bonded to 2 As and 2 B": 4}}, "shortest_and_longest_bonds_ang": {"B–As": [1.97, 2.36], "As–As": [2.37, 2.56]}, "least_and_greatest_bond_angle_deg": [84, 138], "least_and_greatest_Voronoi_volume_percent_over_the_crystal's": [-12.6, 18.5], "electron's_potential_energy_around_it_over_the_far_atoms'_eV": -0.09, "atoms": ["As -1.04 0.91 6.41 0.33", "As -1.04 0.91 3.03 0.33", "B 0.75 1.39 1.97 -0.55", "B 0.75 1.39 5.35 -0.55", "As 1.70 0.48 3.61 0.49", "As 1.70 0.48 0.23 0.49", "As -1.80 -0.71 4.87 0.37", "As -1.80 -0.71 1.48 0.37", "B 1.52 -1.87 3.46 -0.50", "B 1.52 -1.87 0.08 -0.50", "B -1.48 -2.68 5.09 -0.60", "B -1.48 -2.68 1.71 -0.60", "As -0.38 -3.07 0.02 0.55", "As -0.38 -3.07 3.40 0.55", "B -2.70 2.13 3.18 -0.64", "B -2.70 2.13 6.57 -0.64", "As 2.54 -2.53 1.76 0.54", "As 2.54 -2.53 5.15 0.54", "As 0.65 3.54 1.78 0.54", "As 0.65 3.54 5.17 0.54", "B -3.73 -0.32 4.93 -0.67", "B -3.73 -0.32 1.55 -0.67", "B 3.68 1.12 3.53 -0.57", "B 3.68 1.12 0.15 -0.57"]}}, "notes_on_the_results": {"doubts": ["In r²SCAN this cell has little or no gap, so its energy and structure may depend on the few k-points along the line, and a hybrid's gap or moments there can be false.", "The DFT code warned of gap_may_close in HSE06 and the dielectric-dependent r²SCAN hybrid."]}, "run_times": ["r²SCAN relaxations of a clean dipole's atoms and cell, in the DFT code, 6 runs (312 atoms): 719 to 1,899 s each on 8 vCPUs (AMD EPYC).", "r²SCAN band edges of a clean dipole, in the DFT code, 2 runs (312 atoms): 56 to 245 s each on 16 vCPUs (AMD EPYC).", "r²SCAN band edges of a clean dipole, in the DFT code (312 atoms): 119 s on one H200.", "r²SCAN single point of a clean dipole, with a search for lower electronic states, in the DFT code (312 atoms): 447 s on 16 vCPUs (AMD EPYC).", "HSE06 single point of a clean dipole, with a search for lower electronic states, in the DFT code (312 atoms): 26 s on one H100.", "dielectric-dependent r²SCAN hybrid single point of a clean dipole, with a search for lower electronic states, in the DFT code (312 atoms): 39 s on one H200.", "r²SCAN relaxations of the stacking fault alone, in the DFT code (14 atoms): 28 s on 8 vCPUs (AMD EPYC).", "a search for other forms of the cores, with the learned potential PET-MAD, 3 runs (312 atoms): 327 to 904 s each on 16 vCPUs (AMD EPYC, Intel Xeon).", "r²SCAN single point of the perfect supercell, with a search for lower electronic states, in the DFT code (288 atoms): 108 s on 16 vCPUs (AMD EPYC).", "HSE06 single point of the perfect supercell, with a search for lower electronic states, in the DFT code (288 atoms): 19 s on one H100.", "dielectric-dependent r²SCAN hybrid single point of the perfect supercell, with a search for lower electronic states, in the DFT code (288 atoms): 28 s on one H200."]}